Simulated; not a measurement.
{"formula": "Cs2GeW3O12", "space_group": "C2", "property": "effective masses", "method": {"name": "r²SCAN without spin–orbit coupling or phonons, as the bare bands' conductivity masses, averaged over each edge's carriers at 300 K", "program": "The DFT code and BoltzTraP2 26.3.1"}, "notes": ["A carrier's mass is the harmonic mean over directions.", "The distance to the next band is the least at one k-point, among the states within 0.1 eV of the edge.", "Spin–orbit coupling on its heavy atoms can change the masses markedly.", "Values are capped at 50 mₑ. A heavier mass is only rough, and the interpolation's noise can make it far too light.", "Coordinates of k are in the reciprocal axes of the conventional cell.", "The remaining notes are on the crystal's structure and ground state.", "In a wide-gap oxide of Ti, V, Nb, Ta, Mo or W, the gap in r²SCAN is typically 0 to 15% below the measured edge of absorption, by our tests."], "caution": "Some of these results are doubtful; see the notes after them.", "values": {"electron_mass_mₑ": 4.1, "electron_masses_by_direction_mₑ": {"at 21° from the normal to the ab plane": 2.6, "along b": 3.0, "along [10−1]": "over 50"}, "electron_density_of_states_mass_mₑ": 7.1, "effective_density_of_conduction_states_at_300_K_per_cm3": 4.7e+20, "conduction_bottom_at": "zone-boundary point k = (1, 0, 0)", "distance_to_the_next_conduction_band_eV": 0.48, "hole_mass_mₑ": 2.5, "hole_masses_by_direction_mₑ": {"at 17° from a": 1.4, "at 17° from the normal to the ab plane": 3.6, "along b": 4.4}, "hole_density_of_states_mass_mₑ": 3.4, "effective_density_of_valence_states_at_300_K_per_cm3": 1.6e+20, "valence_top_at": "zone-boundary point k = (1, 0, −0.5)", "distance_to_the_next_valence_band_eV": 0.04}, "structure": {"cell": {"a": 12.093, "b": 7.357, "c": 7.081, "beta": 122.8}, "sites": [["Cs", "4c", 0.1296, 0, 0.373], ["Ge", "2a", 0, 0.4742, 0], ["W", "2b", 0, 0.5122, 0.5], ["W", "4c", 0.2481, 0.2563, 0.9802], ["O", "4c", 0.0576, 0.4766, 0.3058], ["O", "4c", 0.1235, 0.6564, 0.0571], ["O", "4c", 0.1246, 0.2939, 0.0572], ["O", "4c", 0.1284, 0.6721, 0.6848], ["O", "4c", 0.1318, 0.3014, 0.6831], ["O", "4c", 0.1837, 0.9833, 0.9449]], "relaxed_in": "r²SCAN", "starting_structure": "a guess, made by putting other elements into another crystal's structure, and relaxing or resizing it with learned potentials"}, "ground_state": {"method": "r²SCAN", "program": "dft", "energy_above_hull_meV_per_atom": 0, "magnetic_order": "none"}, "notes_on_the_results": {"notes": ["Electrons, whose edge lies at the zone-boundary point k = (1, 0, 0): 2.61 mₑ at 21° from the normal to the ab plane, 2.96 along b and 180 along [10−1], with a harmonic mean of 4.14. Their density-of-states mass, with all bands and valleys, is 7.05 mₑ. At the edge's own wavevector, the next band lies 0.72 eV higher. Among the states within 0.1 eV of the edge, that vertical distance falls to about 0.48 eV."], "on_the_method": {"known_error": "We have no test on bands as narrow as its electrons', whose masses depend strongly on the functional, and whose real carriers often hop as small polarons, while in our tests the holes' masses of nine semiconductors were 13% off HSE06's."}}, "run_times": {"this_property": ["r²SCAN single point with band energies, 5 runs (18 atoms, 36 k-points): from 18 s (bands at 57 k-points) to 72 s (bands at 269 k-points) on 16 vCPUs, summing to 3.8 min.", "BoltzTraP2, band interpolation and Boltzmann transport (18 atoms, 7 bands, 583 irreducible k-points): 6 s on 4 vCPUs (AMD EPYC).", "Together these used 61 vCPU-minutes."]}}